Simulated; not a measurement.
{"series": "Adsorption of the methylaluminium chlorides on a free monolayer of MoS₂", "what_changes": "the number of Cl", "about": "These values are gathered from the members' own records, and the series may have further members that aren't given here. A pair of members is compared in the methods that have both. The methods disagree on it if two put it in opposite orders, each by more than any stated margin, and it's otherwise too close to tell if one is within that margin. Signs are counted likewise. A percentage is null where the mean size is within the margin. Agreement between methods doesn't show that they're right.", "quantities": [{"quantity": "adsorption energy, in eV", "methods_and_checks": ["Plane-wave PAW DFT, with one adsorbate in a periodic slab's cell. A learned potential proposed the poses, r²SCAN+rVV10 relaxed the best, and the other functionals took its lowest structure, which they relaxed again on metals and left as it was elsewhere, so another form may be lower in them. Each value is for the lowest structure found in which the adsorbate stays whole, counted from the clean slab and the free adsorbate, and is negative for binding. A member that reacted in every start, or in effect in its lowest structure, is missing. Reactions weren't searched for and no barrier was calculated, so a member with no remark on a lower product may be only metastable too. Members can also differ in their cell, as each one's coverage shows, and unlike surfaces in their slab's thickness and in how fully they're ended."], "members": [{"member": "AlMe3", "note": "0.7 per nm²; Al partly bonded to the surface's S at 2.80 Å; counted from the monomer, though its vapour can be largely dimers; its class is unchecked against measurements", "r²SCAN+rVV10": -0.54, "rev-vdW-DF2": -0.51, "RPBE-D3": -0.59, "HSE06-D3": -0.78, "ωB97M-V": -0.61}, {"member": "AlMe2Cl", "note": "0.7 per nm²; Al partly bonded to the surface's S at 2.73 Å; counted from the monomer, though its vapour can be largely dimers; its class is unchecked against measurements", "r²SCAN+rVV10": -0.57, "rev-vdW-DF2": -0.54, "RPBE-D3": -0.62, "HSE06-D3": -0.84, "ωB97M-V": -0.64}, {"member": "AlMeCl2", "note": "0.7 per nm²; Al bonded to the surface's S at 2.63 Å; counted from the monomer, though its vapour can be largely dimers; its class is unchecked against measurements", "r²SCAN+rVV10": -0.64, "rev-vdW-DF2": -0.61, "RPBE-D3": -0.69, "HSE06-D3": -0.95, "ωB97M-V": -0.69}, {"member": "AlCl3", "note": "0.7 per nm²; Al bonded to the surface's S at 2.52 Å; counted from the monomer, though its vapour can be largely dimers; its class is unchecked against measurements", "r²SCAN+rVV10": -0.75, "rev-vdW-DF2": -0.71, "RPBE-D3": -0.81, "HSE06-D3": -1.09, "ωB97M-V": -0.8}], "agreement": {"margin": 0.05, "all methods": {"on_each_member's_sign": {"agree": 4, "disagree": 0}, "on_each_pair's_order": {"agree": 4, "disagree": 0, "too_close_to_tell": 2}}, "rev-vdW-DF2 against r²SCAN+rVV10": {"on_each_member's_sign": {"agree": 4, "disagree": 0}, "on_each_pair's_order": {"agree": 5, "disagree": 0, "too_close_to_tell": 1}, "mean_difference": 0.0325, "mean_absolute_difference_as_percent_of_the_mean_size": 5.2, "mean_absolute_difference_in_changes_between_members_as_percent_of_their_mean_size": 4.3}, "RPBE-D3 against r²SCAN+rVV10": {"on_each_member's_sign": {"agree": 4, "disagree": 0}, "on_each_pair's_order": {"agree": 5, "disagree": 0, "too_close_to_tell": 1}, "mean_difference": -0.0525, "mean_absolute_difference_as_percent_of_the_mean_size": 8.4, "mean_absolute_difference_in_changes_between_members_as_percent_of_their_mean_size": 4.3}, "HSE06-D3 against r²SCAN+rVV10": {"on_each_member's_sign": {"agree": 4, "disagree": 0}, "on_each_pair's_order": {"agree": 5, "disagree": 0, "too_close_to_tell": 1}, "mean_difference": -0.29, "mean_absolute_difference_as_percent_of_the_mean_size": 46.4, "mean_absolute_difference_in_changes_between_members_as_percent_of_their_mean_size": 48.6}, "ωB97M-V against r²SCAN+rVV10": {"on_each_member's_sign": {"agree": 4, "disagree": 0}, "on_each_pair's_order": {"agree": 4, "disagree": 0, "too_close_to_tell": 2}, "mean_difference": -0.06, "mean_absolute_difference_as_percent_of_the_mean_size": 9.6, "mean_absolute_difference_in_changes_between_members_as_percent_of_their_mean_size": 11.4}}}]}